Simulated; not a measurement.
{"reaction": "Mo((CH3)3CN)2Cl2 + N2H4 → Mo((CH3)3CNH)((CH3)3CN)(NH2NH)Cl2", "what": "Addition in the gas: the H–NH2NH bond of N2H4 adds across Mo=(CH3)3CN, with NH2NH going to Mo.", "abbreviations": {"(CH3)3CN": "tert-butylimido, bound by N"}, "about": "One reaction of two uncharged molecules in the gas. The first is a precursor for atomic layer or chemical vapour deposition, a fragment of one or the product of its earlier exchanges, and the other a co-reactant, etchant, by-product or radical that it may meet. Such reactions run where doses overlap, and are only analogues of those on a surface. The reaction was listed by rule, so the same pair may react faster in another way, and its molecules may never have been made. Each is taken as a monomer, though some, such as BH3 and many of Al's, dimerise. Formulas show which atoms are joined, and no multiple bonds.", "method": {"program": "PySCF 2.15.1, in Gaussian basis sets with density fitting. Elements beyond Kr have scalar-relativistic core potentials, and lighter ones no relativity.", "search": "The learned potential OrbMol-v2 searched each molecule's shapes, conformers and spins. It sought the path from random guesses with the bonds half made, and by drawing the free molecules together, and followed each saddle down on both sides. Isomers of one complex are taken to interconvert freely.", "structures": "The lowest few forms of each molecule and the lowest path's saddles were relaxed in ωB97X-D3(BJ), in def2-TZVP with def2-SVP on C and H. So were that path's intermediates, and the reactants' complex and the deepest one where the potential binds them by over 34 kJ/mol, in one whole spin. That functional also gave the harmonic vibrations (by finite differences), the dipoles, the Mayer bond orders and the Hirshfeld charges, whose free atoms are spherical, spin-restricted Hartree–Fock ones. A structure that is marked as repeated is ωB97X-V's instead, as are its vibrations.", "energies": "Single points on those structures in def2-TZVPD, with no counterpoise correction. ωB97M-V is the main method, and each molecule has the spin that is lowest in it. Open shells are unrestricted, and so is a singlet saddle, pair's complex or molecule with a partly filled d shell, where ωB97X-D3(BJ) finds that lower. Those states were tested for stability only in that functional, from which the others start. The d⁰ molecules of Cr, Ru and Os were tested too, unless a doubt says otherwise, but are taken as open shells only where all four functionals prefer that by 8 kJ/mol or more, since exact exchange favours it. Other singlet molecules are restricted and untested. r²SCAN has no exact exchange, and usually puts barriers too low. Spin–orbit coupling is left out, but for the levels of free O, OH and halogen atoms, which are from separate first-order PBE0 runs in our DFT code.", "thermal_terms": "Ideal gases at 1 bar, of rigid rotors with unscaled harmonic vibrations, each in one conformer. The entropy of modes under about 100 cm⁻¹ is damped by Grimme's formula. All the methods share these terms.", "rates": "Transition-state theory from the free reactants over each saddle, with Eckart's tunnelling. That is in series with their meeting, as hard spheres 5 Å across, and with the products' parting, by detailed balance with such a meeting (or for a single product, with its falling apart at kT/h). They're forward rates, in the limit of high pressure, with any complex in a steady state. An error of 10 kJ/mol changes one eightfold at 300 °C. The shared entropies' error can be tenfold too, and isn't in the spread."}, "known_errors": ["Against measurements on small molecules, ωB97M-V missed three of our five marks. Its reaction enthalpies are off by 7 kJ/mol on average (8%) in 27 cases with no transition metal, which passed, and by 20 (24%) in 14 with one, which missed. Its 16 rates of abstraction are off threefold on average, which passed. Its 12 other rates are off twentyfold, and their changes between like cases by 106%, which missed. The worst are its only two of transition metals: Ti(NMe2)4 with NH3 is ten million times too slow, for no known reason, and Fe(CO)4 with H2, which changes spin, 20,000 times too fast. Its 20 activation energies are off by 7 kJ/mol (42%), which missed. In that order CCSD(T), which lacks that Ti case, is off by 6%, 16%, elevenfold, eightfold and 21%. Four more cases have no calculated rate. Nearly all the rates are of silanes and germanes, and none is of Mo, W, Ru, Rh or Ir, nor of an exchange between centres, a silylation, an addition to an oxo or a transfer of O.", "In 47 random cases with a rate, most of them small, a separate search from other random starts gave one over ten times higher in 1 (2%), by 300,000 times, and over ten times lower in 2.", "DFT refines only the potential's lowest saddle for a stage, unless that fails. "], "molecules": {"Mo((CH3)3CN)2Cl2": {"spin": "singlet", "charges_e": ["Mo +0.70"], "dipole_D": 4.98, "symmetry_number": 2}, "N2H4": {"spin": "singlet", "reacting_bonds": ["H–N 1.02 Å, order 0.99"], "dipole_D": 2.04, "symmetry_number": 2}, "Mo((CH3)3CNH)((CH3)3CN)(NH2NH)Cl2": {"spin": "singlet", "reacting_bonds": ["Mo–N 2.04 Å, order 0.91; summed over that group's 2 donor atoms, 1.47", "H–N 1.02 Å, order 0.93"], "charges_e": ["Mo +0.71"], "dipole_D": 6.78, "symmetry_number": 1}}, "the_parted_bond_in_the_product": "H–N 3.55 Å, order 0.00", "reaction_enthalpy_at_298_K_kJ_mol": {"ωB97M-V": -70.5, "PW6B95-D3(BJ)": -65.7, "PBE0-D3(BJ)": -65.1, "r²SCAN-D4": -68.3, "range": "5.4 kJ/mol, 8% of their mean size", "signs": "agree"}, "of_which_zero_point_kJ_mol": 11.4, "reaction_entropy_at_298_K_J_mol_K": -195.5, "ωB97M-V_reaction_free_energy_at_1_bar_kJ_mol": {"100 °C": 2.3, "200 °C": 21.4, "300 °C": 40.2, "400 °C": 58.8}, "paths": [{"whole_spin": "singlet", "tries": 224, "path": "The lowest found. A lower one may exist.", "stages": [{"repeated": "So it was repeated in ωB97X-V, which gave any structure and vibrations here. ", "saddle_between": "the reactants' complex and the product, by descents on the potential, whose saddle is like this one", "imaginary_mode_cm-1": "1589i", "enthalpy_over_the_free_reactants_at_298_K_kJ_mol": {"ωB97M-V": 55.5, "PW6B95-D3(BJ)": 55.2, "PBE0-D3(BJ)": 48.2, "r²SCAN-D4": 38.9, "range": "16.6 kJ/mol, 34% of their mean size", "signs": "agree"}, "of_which_zero_point_kJ_mol": -6.7, "entropy_at_298_K_J_mol_K": -193.4, "parting": ["H–N 1.29 Å, order 0.44"], "forming": ["Mo–N 2.18 Å, order 0.56; summed over that group's 2 donor atoms, 1.00", "H–N 1.31 Å, order 0.43"], "charge_on_the_first_reactants_atoms_e": -0.15, "structure_Å": "Mo 0.00 0.00 0.00; C -1.05 3.39 0.64; H -1.55 4.37 0.56; H -0.30 3.45 1.44; H -1.80 2.64 0.94; C -0.40 3.00 -0.69; C -1.46 2.85 -1.79; H -0.99 2.58 -2.75; H -2.00 3.80 -1.93; H -2.18 2.06 -1.53; C 0.64 4.06 -1.09; H 1.43 4.14 -0.32; H 1.12 3.79 -2.05; H 0.17 5.05 -1.21; N 0.30 1.73 -0.53; C -3.02 -1.59 1.64; H -2.36 -2.43 1.35; H -4.04 -1.97 1.81; H -2.64 -1.16 2.58; C -3.03 -0.53 0.53; C -3.88 0.68 0.93; H -3.87 1.45 0.15; H -3.51 1.13 1.87; H -4.92 0.36 1.10; C -3.51 -1.13 -0.80; H -3.48 -0.37 -1.60; H -2.87 -1.97 -1.09; H -4.55 -1.49 -0.70; N -1.66 -0.10 0.35; Cl 0.34 -2.45 -0.18; Cl 1.02 -0.02 2.08; N 1.65 0.07 -1.55; H 1.33 1.26 -1.19; H 2.43 -0.52 -1.82; N 0.41 -0.37 -2.11; H 0.39 -1.36 -2.30; H 0.10 0.20 -2.90"}], "lowest_complexes_found": [{"what": "the reactants' complex", "enthalpy_over_the_free_reactants_at_298_K_kJ_mol": {"ωB97M-V": -78.9, "PW6B95-D3(BJ)": -73.5, "PBE0-D3(BJ)": -75.2, "r²SCAN-D4": -76.8, "range": "5.4 kJ/mol, 7% of their mean size", "signs": "agree"}, "entropy_at_298_K_J_mol_K": -172.9, "parting": ["H–N 1.02 Å, order 0.98"], "forming": ["Mo–N 2.31 Å, order 0.45; summed over that group's 2 donor atoms, 0.49", "H–N 2.68 Å, order 0.00"], "charge_on_the_first_reactants_atoms_e": -0.18}]}], "rates": {"°C": [100, 200, 300, 400], "log10_rate_constant_cm3_per_molecule_and_s": {"ωB97M-V": [-23.4, -21.9, -20.8, -20.0], "PW6B95-D3(BJ)": [-23.4, -21.9, -20.8, -20.0], "PBE0-D3(BJ)": [-22.4, -21.1, -20.2, -19.4], "r²SCAN-D4": [-21.1, -20.1, -19.3, -18.7], "range": [2.3, 1.8, 1.5, 1.3]}, "ωB97M-V_log10_chance_per_collision": [-14.0, -12.6, -11.5, -10.7], "ωB97M-V_limited_at_300_°C_by": "a saddle", "ωB97M-V_tunnelling_factor_at_the_highest_saddle": [7.4, 3.1, 2.1, 1.7]}, "doubts": ["A single product has to lose its energy in collisions, so at a reactor's low pressure the rate can be far lower, or the product may fall apart in another way."], "run_times": ["search over shapes, conformers and spins, with the learned potential OrbMol-v2, 2 runs (31 to 37 atoms): 95 to 405 s each on 16 vCPUs (AMD EPYC, Intel Xeon).", "ωB97X-D3(BJ) relaxations and vibrations, and single points in four functionals, in PySCF (31 atoms): 3,933 s on 16 vCPUs (AMD EPYC).", "search over shapes, conformers and spins, with the learned potential OrbMol-v2 (6 atoms): 16 s on 4 vCPUs (AMD EPYC).", "ωB97X-D3(BJ) relaxations and vibrations, and single points in four functionals, in PySCF (6 atoms): 35 s on 4 vCPUs (AMD EPYC).", "ωB97X-D3(BJ) relaxations and vibrations, and single points in four functionals, in PySCF (37 atoms): 8,329 s on 32 vCPUs (AMD EPYC).", "search for a reaction's path, with the learned potential OrbMol-v2, 2 runs (37 atoms): 3,474 to 3,921 s each on 16 vCPUs (AMD EPYC).", "ωB97X-D3(BJ) saddle search and vibrations, and single points in four functionals, in PySCF (37 atoms): 6,400 s on 32 vCPUs (AMD EPYC).", "ωB97X-V saddle search and vibrations, and single points in four functionals, in PySCF (37 atoms): 12,364 s on 32 vCPUs (AMD EPYC).", "ωB97X-D3(BJ) relaxation of a complex, its vibrations, and single points in four functionals, in PySCF (37 atoms): 9,958 s on 32 vCPUs (AMD EPYC)."]}